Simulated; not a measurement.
{"material": "P-3m1 La₂O₂S(01-11) on P2₁/c La₂SiO₅(10-1)", "family": "junctions of semiconductors and insulators", "design": {"substrate": "La2SiO5", "film": "La2O2S", "fit": 1}, "method": "One abrupt interface between two stoichiometric slabs in vacuum, at 0 K, with the film strained to the substrate. Indices are on the axes of each space group's standard setting. Each crystal was relaxed beforehand in r²SCAN+rVV10 in VASP. The learned potential PET-MAD ranked its faces and endings, and with D3 chose the arrangement, and but for magnetic metals and some other magnets set the film's thinning and inner displacements and each slab's far face, which DFT holds as they are. r²SCAN+rVV10 in our DFT code (PAW, 480 eV, dipole correction) relaxed up to 6 Å on each side of the interface, and the same atoms of each slab alone, for up to three pairs of endings. The values are those of the pair with the highest work of separation less the cost of its two cuts, which is the potential's less what the bare slabs gain in DFT. Band edges are those of the unstrained bulk crystals in HSE06, plus any spin–orbit shift from r²SCAN in VASP, lined up by the atoms' potentials in each slab's middle, and followed to the interface along any field there.", "check_against_measurements": {"summary": "The valence offsets were compared with published measurements on 103 pairs, whatever face was measured, and the conduction offsets on 40, many of them derived from measured gaps. They were 0.91 and 0.93 eV off (root mean square). Half of the valence offsets were within 0.38 eV, but 19 missed by over 1 eV, and the worst by 3.9 eV. Sorted afterwards, those with a face that is said to be made neutral by a partly filled plane, or with a warning of a field, did no better than predicting no change, and those with a gap of over 6 eV were about 1.2 eV off. The work and the dipole are unchecked. About a fifth of the library was added after this comparison: most of its magnets, ordered alloys and semimetals, every crystal of over 24 atoms, and those with Pr, Nd or a noble gas.", "properties": {"valence offset": {"bar": "missed, with a mean error in a change of 0.92 eV, against a bar of 0.35 and 1.76 for predicting no change", "least_change_taken_as_resolved": "0.95 eV"}, "conduction offset": {"bar": "missed, with a mean error in a change of 0.70 eV, against a bar of 0.35 and 1.42 for predicting no change", "least_change_taken_as_resolved": "0.95 eV"}}}, "warnings": ["Only those faces of La₂SiO₅ that have small cells were tried, so it may have one of lower energy.", "Nothing tests how far the two crystals would react in time, or whether this interface could be grown. Other faces, endings or oxygen contents can give very different values."], "caution": "Some of these results are doubtful; see the notes after them.", "substrate": {"formula": "La2SiO5", "space_group": "P2_1/c", "lattice_lengths_A": [9.279, 7.502, 7.012], "face": "(10-1)", "cells_in_the_ending": 1, "outer_planes_before_relaxing": "O₂, O₃ at 0.4 Å, La₂Si at 1.0 Å, La₂Si at 1.3 Å", "on_the_relaxed_bare_face": "each element's outermost atom lies at a depth of 0.0 Å for O, 0.9 Å for La and 1.0 Å for Si", "hse06_gap_eV": 6.24, "r2scan_rvv10_gap_without_spin_orbit_coupling_eV": 5.07, "spin_orbit_coupling_included": true, "bare_ionisation_energy_eV": 6.96, "bare_electron_affinity_eV": 0.72}, "film": {"formula": "La2O2S", "space_group": "P-3m1", "lattice_lengths_A": [4.042, 4.042, 6.931], "face": "(01-11)", "cells_in_the_ending": 1, "outer_planes_before_relaxing": "O, LaS at 0.8 Å, La at 1.1 Å, O at 1.8 Å", "on_the_relaxed_bare_face": "each element's outermost atom lies at a depth of 0.0 Å for O, 0.6 Å for La and 0.7 Å for S", "note": "The lattice lengths are the unstrained crystal's, and the bare levels the strained film's.", "hse06_gap_eV": 4.08, "r2scan_rvv10_gap_without_spin_orbit_coupling_eV": 3.34, "spin_orbit_coupling_included": true, "bare_ionisation_energy_eV": 5.8, "bare_electron_affinity_eV": 1.72}, "fit": "5 cells of La₂O₂S(01-11) on 2 of La₂SiO₅(10-1), with [5-4-13] along [111], in 145.3 Å² and 342 atoms; the film is strained by −3.4% and −4.2% in the plane and +3.1% along its normal", "values": {"valence_offset_eV": 1.04, "conduction_offset_eV": -1.12, "work_of_separation_J_per_m2": 0.87, "shortest_distance_across_A": 2.49, "interface_dipole_eV": -0.12, "alignment": "straddling (type I), with the lower conduction edge in La₂O₂S and the higher valence edge in La₂O₂S"}, "standard_errors": {}, "definitions": {"valence_offset_eV": "The film's valence edge less the substrate's.", "conduction_offset_eV": "The film's conduction edge less the substrate's.", "work_of_separation_J_per_m2": "The energy to part the interface into two relaxed slabs, with the film still strained.", "shortest_distance_across_A": "The shortest distance between an atom of the substrate and one of the film.", "interface_dipole_eV": "How far joining raises the film's levels against the substrate's, from where a common vacuum level puts them."}, "search": ["the learned potential PET-MAD, with D3's dispersion, relaxed 32 placings, and has a work of separation of 0.93 J/m² for this one", "La₂SiO₅ ends, before relaxing and in one cell of its face, in O₂, O₃ at 0.4 Å, La₂Si at 1.0 Å, La₂Si at 1.3 Å", "La₂O₂S ends, before relaxing and in one cell of its face, in O, LaS at 0.8 Å, La at 1.1 Å, O at 1.8 Å"], "other_endings": [], "bonding": "shortest distance across 2.49 Å (O–La, the film's atom first); contacts within 1.17 times their covalent radii and 0.7 Å of both atoms' shortest: O–La 3.4 per nm² at 2.49–2.79 Å, La–O 6.9 per nm² at 2.50–3.04 Å, S–La 2.1 per nm² at 3.05–3.32 Å, La–Si 0.7 per nm² at 3.20 Å", "structure": {"cell_A": [[7.502, 9.682, 0.0], [-7.502, 9.682, 0.0], [0.0, 0.0, 50.4]], "symbols": "O O O O O La La Si Si La La O O O O O O O O O O La La Si Si La La O O O O O O O O O O La La Si Si La La O O O O O O O O O O La La Si Si La La O O O O O O O O O O La La Si Si La La O O O O O O O O O O La La Si Si La La O O O O O O O O O O La La Si Si La La O O O O O O O O O O La La Si Si La La O O O O O O O O O O La La Si Si La La O O O O O O O O O O La La Si Si La La O O O O O O O O O O La La Si Si La La O O O O O O O O O O La La Si Si La La O O O O O O La S La O O La S La O O La S La O O La S La O O La S La O O La S La O O La S La O O La S La O O La S La O O La S La O O La S La O O La S La O O La S La O O La S La O O La S La O O La S La O O La S La O O La S La O O La S La O O La S La O O La S La O O La S La O O La S La O O La S La O O La S La O O La S La O O La S La O O La S La O O La S La O O La S La O", "substrate_atoms": 192, "positions_from_the_learned_potential_A": [[0.63, 5.78, 6.64], [-3.57, 12.01, 6.91], [2.77, 9.48, 7.06], [-1.84, 14.14, 7.19], [6.58, 9.47, 7.29], [2.7, 4.43, 7.48], [0.91, 8.07, 7.56], [-0.51, 14.91, 7.68], [-4.39, 10.9, 7.77], [4.74, 8.19, 7.97], [-1.31, 11.77, 7.95], [2.89, 6.65, 8.26], [-5.67, 11.68, 8.37], [-0.93, 16.27, 8.53], [0.35, 4.16, 8.58], [-3.24, 10.45, 8.89], [3.22, 4.27, 9.76], [-0.32, 10.56, 10.06], [0.99, 8.15, 10.06], [-1.89, 12.68, 10.22], [4.7, 7.98, 10.31], [1.1, 2.95, 10.57], [2.81, 6.58, 10.7], [-3.17, 13.41, 10.85], [0.56, 9.49, 10.92], [-0.93, 16.3, 11.06], [-2.6, 10.26, 11.19], [0.97, 5.25, 11.47], [-5.66, 10.23, 11.55], [-2.76, 14.76, 11.68], [-4.03, 12.35, 11.75], [-0.53, 18.6, 12.01], [0.53, 2.81, 12.95], [4.03, 9.06, 13.21], [2.76, 6.65, 13.28], [-1.86, 11.17, 13.41], [-0.95, 16.17, 13.49], [-4.91, 11.18, 13.78], [0.94, 5.1, 13.89], [-0.58, 11.94, 14.03], [3.17, 8.0, 14.11], [-2.82, 14.84, 14.25], [6.35, 8.77, 14.36], [2.8, 3.77, 14.65], [1.89, 8.77, 14.73], [-0.99, 13.29, 14.87], [0.28, 1.21, 14.94], [4.28, 7.45, 15.19], [-4.28, 11.03, 16.13], [-0.28, 17.27, 16.39], [0.99, 5.19, 16.46], [-1.89, 9.71, 16.6], [-2.8, 14.71, 16.68], [-6.35, 9.71, 16.97], [2.82, 3.64, 17.08], [-3.17, 10.48, 17.21], [0.58, 6.54, 17.3], [-0.94, 13.38, 17.43], [4.91, 7.3, 17.54], [0.95, 2.31, 17.83], [1.86, 7.31, 17.91], [-2.76, 11.83, 18.05], [3.47, 9.42, 18.12], [-0.53, 15.67, 18.38], [0.53, 9.56, 19.32], [4.17, 6.02, 19.57], [-4.62, 13.32, 19.69], [5.7, 8.15, 19.74], [-0.98, 13.24, 19.74], [2.6, 8.15, 20.17], [0.93, 2.18, 20.2], [6.9, 8.99, 20.37], [3.31, 4.99, 20.5], [-2.72, 11.85, 20.7], [-0.99, 15.44, 20.68], [-4.66, 10.6, 21.05], [2.04, 5.77, 21.07], [-0.91, 10.27, 21.33], [0.36, 7.88, 21.24], [-3.12, 14.16, 21.65], [3.46, 7.8, 22.57], [-0.42, 13.16, 22.3], [0.64, 2.17, 22.6], [-1.5, 16.44, 23.04], [-2.77, 11.62, 23.36], [1.65, 6.28, 23.44], [-4.88, 10.59, 23.54], [4.63, 7.39, 23.67], [0.3, 3.53, 23.42], [-1.07, 9.6, 23.74], [-2.17, 13.79, 23.86], [0.79, 8.29, 24.21], [1.69, 3.91, 24.15], [4.75, 8.8, 24.5], [4.01, 6.14, 24.53], [0.46, 11.55, 24.26], [0.63, 15.47, 6.64], [3.93, 12.01, 6.91], [-4.74, 9.48, 7.06], [-1.84, 4.46, 7.19], [-0.92, 9.47, 7.29], [2.7, 14.11, 7.48], [0.91, 17.75, 7.56], [-0.51, 5.23, 7.68], [3.11, 10.9, 7.77], [-2.77, 8.19, 7.97], [-1.31, 2.09, 7.95], [-4.62, 6.65, 8.26], [1.83, 11.68, 8.37], [-0.93, 6.59, 8.53], [0.35, 13.84, 8.58], [4.26, 10.45, 8.89], [3.22, 13.95, 9.76], [-0.32, 0.87, 10.06], [0.99, 17.84, 10.06], [-1.89, 2.99, 10.22], [-2.8, 7.98, 10.31], [1.1, 12.64, 10.57], [-4.69, 6.58, 10.7], [4.33, 13.41, 10.85], [-6.94, 9.49, 10.92], [-0.93, 6.62, 11.06], [4.9, 10.26, 11.19], [0.97, 14.93, 11.47], [1.84, 10.23, 11.55], [-2.76, 5.08, 11.68], [3.47, 12.35, 11.75], [-0.53, 8.92, 12.01], [0.53, 12.5, 12.95], [-3.47, 9.06, 13.21], [-4.74, 6.65, 13.28], [5.65, 11.17, 13.41], [-0.95, 6.49, 13.49], [2.6, 11.18, 13.78], [0.94, 14.78, 13.89], [-0.58, 2.26, 14.03], [-4.34, 8.0, 14.11], [-2.82, 5.16, 14.25], [-1.15, 8.77, 14.36], [2.8, 13.45, 14.65], [-5.61, 8.77, 14.73], [-0.99, 3.61, 14.87], [0.28, 10.89, 14.94], [-3.22, 7.45, 15.19], [3.22, 11.03, 16.13], [-0.28, 7.59, 16.39], [0.99, 14.87, 16.46], [5.61, 9.71, 16.6], [-2.8, 5.03, 16.68], [1.15, 9.71, 16.97], [2.82, 13.32, 17.08], [4.34, 10.48, 17.21], [0.58, 16.22, 17.3], [-0.94, 3.7, 17.43], [-2.6, 7.3, 17.54], [0.95, 11.99, 17.83], [-5.65, 7.31, 17.91], [4.74, 11.83, 18.05], [-4.03, 9.42, 18.12], [-0.53, 5.98, 18.38], [-6.97, 9.56, 19.32], [-3.57, 6.17, 19.66], [2.75, 13.41, 19.67], [-1.83, 8.27, 19.75], [-1.03, 3.52, 19.88], [-4.92, 8.29, 20.18], [0.93, 11.88, 20.29], [-0.53, 8.96, 20.4], [3.1, 14.75, 20.55], [4.59, 11.87, 20.61], [-1.21, 5.9, 20.78], [2.66, 10.35, 21.09], [1.77, 15.44, 21.16], [6.37, 10.31, 21.16], [0.3, 17.68, 21.31], [-3.23, 4.54, 21.6], [-4.6, 8.2, 22.57], [-0.19, 4.83, 22.61], [2.16, 12.76, 22.77], [-2.0, 7.48, 22.71], [4.47, 11.48, 23.06], [1.02, 16.69, 23.54], [2.61, 10.08, 23.5], [-3.39, 7.59, 23.49], [0.73, 12.98, 23.46], [6.39, 10.43, 23.71], [4.19, 13.66, 23.93], [-6.74, 9.2, 24.27], [0.47, 14.34, 24.36], [-3.21, 8.76, 24.64], [-3.97, 6.24, 24.15], [-0.89, 3.11, 24.43], [2.73, 7.48, 43.76], [3.85, 5.55, 43.14], [-1.4, 17.17, 43.13], [0.73, 7.48, 42.68], [1.79, 5.55, 41.88], [-3.14, 15.23, 40.76], [5.45, 7.48, 39.95], [0.11, 7.48, 39.73], [2.29, 5.55, 39.57], [3.39, 7.49, 38.79], [-1.59, 17.14, 37.54], [-0.5, 7.47, 36.72], [1.66, 5.54, 36.55], [3.83, 7.49, 36.39], [-2.59, 15.23, 35.57], [-0.06, 7.46, 34.32], [1.02, 5.53, 33.5], [3.19, 7.48, 33.33], [-2.15, 15.24, 33.17], [-1.07, 5.55, 32.34], [1.46, 5.55, 31.09], [2.55, 7.5, 30.31], [-2.8, 15.22, 30.1], [-0.59, 5.57, 29.93], [0.47, 7.53, 29.14], [3.03, 7.6, 27.94], [3.97, 5.65, 27.09], [-1.39, 13.3, 26.76], [0.95, 7.71, 26.72], [1.84, 5.75, 26.13], [2.73, 11.36, 43.76], [3.85, 9.42, 43.14], [6.1, 11.36, 43.13], [0.73, 11.36, 42.68], [1.79, 9.42, 41.88], [4.36, 9.42, 40.76], [5.45, 11.36, 39.95], [0.11, 11.36, 39.73], [2.29, 9.42, 39.57], [3.39, 11.36, 38.79], [5.92, 11.34, 37.54], [-0.5, 11.34, 36.72], [1.66, 9.42, 36.55], [3.83, 11.36, 36.39], [4.91, 9.43, 35.57], [-0.06, 11.34, 34.32], [1.02, 9.4, 33.5], [3.19, 11.35, 33.33], [5.36, 9.43, 33.17], [-1.07, 9.43, 32.34], [1.46, 9.42, 31.12], [2.56, 11.35, 30.36], [4.75, 9.41, 30.15], [-0.61, 9.44, 29.95], [0.5, 11.4, 29.13], [3.12, 11.37, 28.07], [4.23, 9.4, 27.14], [-1.18, 17.02, 26.96], [1.12, 11.5, 26.77], [2.29, 9.72, 25.96], [2.73, 15.23, 43.76], [3.85, 13.29, 43.14], [-1.4, 5.55, 43.13], [0.73, 15.23, 42.68], [1.79, 13.29, 41.88], [4.36, 13.29, 40.76], [-2.05, 5.55, 39.95], [0.11, 15.23, 39.73], [2.29, 13.3, 39.57], [-4.11, 5.55, 38.79], [-1.59, 5.53, 37.54], [-0.5, 15.21, 36.72], [1.66, 13.29, 36.55], [-3.67, 5.55, 36.39], [-2.59, 3.62, 35.57], [-0.06, 15.21, 34.32], [1.02, 13.27, 33.5], [3.19, 15.23, 33.33], [-2.15, 3.62, 33.17], [-1.07, 13.3, 32.34], [1.47, 13.29, 31.13], [2.57, 15.23, 30.33], [-2.75, 3.62, 30.27], [-0.62, 13.29, 29.98], [0.51, 15.16, 29.15], [3.08, 15.21, 27.96], [4.31, 13.28, 27.47], [-1.18, 1.57, 26.91], [1.03, 15.03, 26.79], [2.7, 13.18, 25.84], [-4.77, 9.42, 43.76], [-3.65, 7.48, 43.14], [-1.4, 9.42, 43.13], [-6.77, 9.42, 42.68], [-5.71, 7.48, 41.88], [-3.14, 7.48, 40.76], [-2.05, 9.42, 39.95], [0.11, 19.1, 39.73], [-5.21, 7.49, 39.57], [-4.11, 9.43, 38.79], [-1.59, 9.4, 37.54], [7.0, 9.4, 36.72], [1.66, 17.16, 36.55], [-3.67, 9.43, 36.39], [-2.59, 7.49, 35.57], [-0.06, 19.08, 34.32], [1.02, 17.15, 33.5], [-4.31, 9.42, 33.33], [-2.15, 7.49, 33.17], [-1.07, 17.17, 32.34], [1.48, 17.14, 31.12], [-4.94, 9.38, 30.31], [-2.76, 7.49, 30.08], [-0.6, 17.13, 29.95], [-7.01, 9.39, 29.18], [-4.45, 9.31, 27.91], [-3.44, 7.46, 26.89], [-1.26, 5.61, 26.7], [-6.54, 9.31, 26.76], [1.86, 16.96, 26.02], [2.73, 3.61, 43.76], [-3.65, 11.36, 43.14], [-1.4, 13.29, 43.13], [0.73, 3.61, 42.68], [-5.71, 11.35, 41.88], [-3.14, 11.36, 40.76], [-2.05, 13.29, 39.95], [0.11, 3.61, 39.73], [-5.21, 11.36, 39.57], [-4.11, 13.3, 38.79], [-1.59, 13.27, 37.54], [-0.5, 3.59, 36.72], [-5.84, 11.35, 36.55], [-3.67, 13.3, 36.39], [-2.59, 11.36, 35.57], [-0.06, 3.59, 34.32], [1.02, 1.66, 33.5], [-4.31, 13.29, 33.33], [-2.15, 11.36, 33.17], [-1.07, 1.68, 32.34], [-6.02, 11.36, 31.1], [2.51, 3.62, 30.25], [-2.8, 11.37, 30.11], [-0.58, 1.66, 29.97], [0.44, 3.62, 29.09], [-4.52, 13.31, 27.85], [-3.45, 11.33, 27.22], [-1.18, 9.59, 26.86], [0.95, 3.63, 26.56], [-5.32, 11.24, 25.89]], "relaxed_positions_A": [[0.63, 5.78, 6.64], [-3.57, 12.01, 6.91], [2.77, 9.48, 7.06], [-1.84, 14.14, 7.19], [6.58, 9.47, 7.29], [2.7, 4.43, 7.48], [0.91, 8.07, 7.56], [-0.51, 14.91, 7.68], [-4.39, 10.9, 7.77], [4.74, 8.19, 7.97], [-1.31, 11.77, 7.95], [2.89, 6.65, 8.26], [-5.67, 11.68, 8.37], [-0.93, 16.27, 8.53], [0.35, 4.16, 8.58], [-3.24, 10.45, 8.89], [3.22, 4.27, 9.76], [-0.32, 10.56, 10.06], [0.99, 8.15, 10.06], [-1.89, 12.68, 10.22], [4.7, 7.98, 10.31], [1.1, 2.95, 10.57], [2.81, 6.58, 10.7], [-3.17, 13.41, 10.85], [0.56, 9.49, 10.92], [-0.93, 16.3, 11.06], [-2.6, 10.26, 11.19], [0.97, 5.25, 11.47], [-5.66, 10.23, 11.55], [-2.76, 14.76, 11.68], [-4.03, 12.35, 11.75], [-0.53, 18.6, 12.01], [0.53, 2.81, 12.95], [4.03, 9.06, 13.21], [2.76, 6.65, 13.28], [-1.86, 11.17, 13.41], [-0.95, 16.17, 13.49], [-4.91, 11.18, 13.78], [0.94, 5.1, 13.89], [-0.58, 11.94, 14.03], [3.17, 8.0, 14.11], [-2.82, 14.84, 14.25], [6.35, 8.77, 14.36], [2.8, 3.77, 14.65], [1.89, 8.77, 14.73], [-0.99, 13.29, 14.87], [0.28, 1.21, 14.94], [4.28, 7.45, 15.19], [-4.28, 11.03, 16.13], [-0.28, 17.27, 16.39], [0.99, 5.19, 16.46], [-1.89, 9.71, 16.6], [-2.8, 14.71, 16.68], [-6.35, 9.71, 16.97], [2.82, 3.64, 17.08], [-3.17, 10.48, 17.21], [0.58, 6.54, 17.3], [-0.94, 13.38, 17.43], [4.91, 7.3, 17.54], [0.95, 2.31, 17.83], [1.86, 7.31, 17.91], [-2.76, 11.83, 18.05], [3.47, 9.42, 18.12], [-0.53, 15.67, 18.38], [0.53, 9.56, 19.32], [4.16, 6.02, 19.58], [-4.63, 13.32, 19.69], [5.68, 8.15, 19.75], [-0.97, 13.24, 19.74], [2.59, 8.15, 20.17], [0.92, 2.18, 20.2], [6.9, 8.99, 20.37], [3.3, 4.99, 20.49], [-2.72, 11.86, 20.69], [-1.01, 15.46, 20.68], [-4.66, 10.6, 21.06], [2.03, 5.77, 21.07], [-0.9, 10.28, 21.33], [0.35, 7.87, 21.23], [-3.13, 14.16, 21.65], [3.46, 7.79, 22.58], [-0.42, 13.16, 22.3], [0.65, 2.17, 22.61], [-1.49, 16.44, 23.05], [-2.77, 11.62, 23.38], [1.64, 6.29, 23.43], [-4.87, 10.58, 23.54], [4.64, 7.39, 23.68], [0.3, 3.53, 23.43], [-1.07, 9.6, 23.75], [-2.15, 13.8, 23.85], [0.79, 8.29, 24.22], [1.69, 3.93, 24.16], [4.75, 8.8, 24.51], [4.02, 6.12, 24.54], [0.47, 11.55, 24.25], [0.63, 15.47, 6.64], [3.93, 12.01, 6.91], [-4.74, 9.48, 7.06], [-1.84, 4.46, 7.19], [-0.92, 9.47, 7.29], [2.7, 14.11, 7.48], [0.91, 17.75, 7.56], [-0.51, 5.23, 7.68], [3.11, 10.9, 7.77], [-2.77, 8.19, 7.97], [-1.31, 2.09, 7.95], [-4.62, 6.65, 8.26], [1.83, 11.68, 8.37], [-0.93, 6.59, 8.53], [0.35, 13.84, 8.58], [4.26, 10.45, 8.89], [3.22, 13.95, 9.76], [-0.32, 0.87, 10.06], [0.99, 17.84, 10.06], [-1.89, 2.99, 10.22], [-2.8, 7.98, 10.31], [1.1, 12.64, 10.57], [-4.69, 6.58, 10.7], [4.33, 13.41, 10.85], [-6.94, 9.49, 10.92], [-0.93, 6.62, 11.06], [4.9, 10.26, 11.19], [0.97, 14.93, 11.47], [1.84, 10.23, 11.55], [-2.76, 5.08, 11.68], [3.47, 12.35, 11.75], [-0.53, 8.92, 12.01], [0.53, 12.5, 12.95], [-3.47, 9.06, 13.21], [-4.74, 6.65, 13.28], [5.65, 11.17, 13.41], [-0.95, 6.49, 13.49], [2.6, 11.18, 13.78], [0.94, 14.78, 13.89], [-0.58, 2.26, 14.03], [-4.34, 8.0, 14.11], [-2.82, 5.16, 14.25], [-1.15, 8.77, 14.36], [2.8, 13.45, 14.65], [-5.61, 8.77, 14.73], [-0.99, 3.61, 14.87], [0.28, 10.89, 14.94], [-3.22, 7.45, 15.19], [3.22, 11.03, 16.13], [-0.28, 7.59, 16.39], [0.99, 14.87, 16.46], [5.61, 9.71, 16.6], [-2.8, 5.03, 16.68], [1.15, 9.71, 16.97], [2.82, 13.32, 17.08], [4.34, 10.48, 17.21], [0.58, 16.22, 17.3], [-0.94, 3.7, 17.43], [-2.6, 7.3, 17.54], [0.95, 11.99, 17.83], [-5.65, 7.31, 17.91], [4.74, 11.83, 18.05], [-4.03, 9.42, 18.12], [-0.53, 5.98, 18.38], [-6.97, 9.56, 19.32], [-3.58, 6.18, 19.67], [2.74, 13.42, 19.66], [-1.84, 8.28, 19.76], [-1.02, 3.52, 19.87], [-4.93, 8.28, 20.18], [0.92, 11.88, 20.3], [-0.53, 8.96, 20.4], [3.09, 14.76, 20.56], [4.59, 11.87, 20.61], [-1.21, 5.9, 20.77], [2.68, 10.35, 21.1], [1.76, 15.45, 21.18], [6.37, 10.32, 21.17], [0.3, 17.68, 21.31], [-3.23, 4.55, 21.6], [-4.59, 8.2, 22.57], [-0.21, 4.83, 22.61], [2.17, 12.76, 22.75], [-1.99, 7.47, 22.71], [4.48, 11.48, 23.06], [1.03, 16.69, 23.52], [2.63, 10.08, 23.5], [-3.38, 7.59, 23.5], [0.75, 12.98, 23.45], [6.4, 10.43, 23.71], [4.2, 13.67, 23.91], [-6.74, 9.19, 24.27], [0.49, 14.33, 24.36], [-3.21, 8.77, 24.65], [-3.96, 6.24, 24.16], [-0.89, 3.11, 24.45], [2.69, 7.48, 43.83], [3.8, 5.55, 43.2], [-1.44, 17.17, 43.19], [0.69, 7.48, 42.75], [1.74, 5.55, 41.94], [-3.18, 15.23, 40.82], [5.4, 7.48, 40.01], [0.07, 7.48, 39.79], [2.25, 5.55, 39.63], [3.34, 7.49, 38.85], [-1.63, 17.15, 37.6], [-0.55, 7.47, 36.78], [1.62, 5.54, 36.61], [3.79, 7.49, 36.45], [-2.63, 15.23, 35.63], [-0.1, 7.46, 34.38], [0.98, 5.53, 33.56], [3.14, 7.48, 33.39], [-2.19, 15.24, 33.23], [-1.11, 5.55, 32.41], [1.44, 5.55, 31.13], [2.53, 7.5, 30.34], [-2.82, 15.22, 30.14], [-0.61, 5.58, 29.96], [0.45, 7.53, 29.17], [3.02, 7.59, 27.97], [3.97, 5.64, 27.11], [-1.39, 13.29, 26.76], [0.95, 7.7, 26.73], [1.85, 5.74, 26.15], [2.69, 11.36, 43.83], [3.8, 9.42, 43.2], [6.06, 11.36, 43.19], [0.69, 11.36, 42.75], [1.74, 9.42, 41.94], [4.32, 9.42, 40.82], [5.4, 11.36, 40.01], [0.07, 11.36, 39.79], [2.25, 9.42, 39.63], [3.34, 11.36, 38.85], [5.87, 11.34, 37.6], [-0.55, 11.34, 36.78], [1.62, 9.42, 36.61], [3.79, 11.36, 36.45], [4.87, 9.43, 35.63], [-0.1, 11.34, 34.38], [0.98, 9.4, 33.56], [3.14, 11.35, 33.39], [5.31, 9.43, 33.23], [-1.11, 9.43, 32.41], [1.43, 9.42, 31.17], [2.54, 11.35, 30.39], [4.73, 9.4, 30.19], [-0.63, 9.44, 29.98], [0.48, 11.41, 29.15], [3.13, 11.38, 28.09], [4.22, 9.39, 27.16], [-1.18, 17.01, 27.0], [1.13, 11.5, 26.76], [2.29, 9.73, 25.98], [2.69, 15.23, 43.83], [3.8, 13.29, 43.2], [-1.44, 5.55, 43.19], [0.69, 15.23, 42.75], [1.74, 13.29, 41.94], [4.32, 13.29, 40.82], [-2.1, 5.55, 40.01], [0.07, 15.23, 39.79], [2.25, 13.3, 39.63], [-4.16, 5.55, 38.85], [-1.63, 5.53, 37.6], [-0.55, 15.21, 36.78], [1.62, 13.29, 36.61], [-3.71, 5.55, 36.45], [-2.63, 3.62, 35.63], [-0.1, 15.21, 34.38], [0.98, 13.27, 33.56], [3.14, 15.23, 33.39], [-2.19, 3.62, 33.23], [-1.11, 13.3, 32.41], [1.45, 13.29, 31.18], [2.55, 15.23, 30.36], [-2.77, 3.61, 30.31], [-0.63, 13.29, 30.02], [0.49, 15.15, 29.17], [3.09, 15.2, 27.98], [4.33, 13.28, 27.48], [-1.17, 1.56, 26.93], [1.03, 15.04, 26.8], [2.72, 13.18, 25.85], [-4.81, 9.42, 43.83], [-3.7, 7.48, 43.2], [-1.44, 9.42, 43.19], [-6.81, 9.42, 42.75], [-5.76, 7.48, 41.94], [-3.18, 7.49, 40.82], [-2.1, 9.42, 40.01], [0.07, 19.1, 39.79], [-5.26, 7.49, 39.63], [-4.16, 9.43, 38.85], [-1.63, 9.4, 37.6], [6.95, 9.4, 36.78], [1.62, 17.16, 36.61], [-3.71, 9.43, 36.45], [-2.63, 7.49, 35.63], [-0.1, 19.08, 34.38], [0.98, 17.15, 33.56], [-4.36, 9.42, 33.39], [-2.19, 7.49, 33.23], [-1.11, 17.17, 32.41], [1.45, 17.14, 31.16], [-4.95, 9.38, 30.34], [-2.77, 7.49, 30.13], [-0.62, 17.13, 29.98], [-7.02, 9.39, 29.21], [-4.45, 9.32, 27.93], [-3.43, 7.46, 26.9], [-1.26, 5.63, 26.72], [-6.53, 9.3, 26.76], [1.86, 16.95, 26.03], [2.69, 3.61, 43.83], [-3.7, 11.36, 43.2], [-1.44, 13.29, 43.19], [0.69, 3.61, 42.75], [-5.76, 11.35, 41.94], [-3.18, 11.36, 40.82], [-2.1, 13.29, 40.01], [0.07, 3.61, 39.79], [-5.26, 11.36, 39.63], [-4.16, 13.3, 38.85], [-1.63, 13.27, 37.6], [-0.55, 3.59, 36.78], [-5.88, 11.35, 36.61], [-3.71, 13.3, 36.45], [-2.63, 11.36, 35.63], [-0.1, 3.59, 34.38], [0.98, 1.66, 33.56], [-4.36, 13.29, 33.39], [-2.19, 11.36, 33.23], [-1.11, 1.68, 32.41], [-6.04, 11.35, 31.15], [2.49, 3.62, 30.28], [-2.83, 11.37, 30.15], [-0.6, 1.65, 30.01], [0.4, 3.61, 29.12], [-4.53, 13.3, 27.88], [-3.44, 11.32, 27.22], [-1.18, 9.59, 26.88], [0.94, 3.63, 26.56], [-5.32, 11.24, 25.9]], "largest_force_eV_per_A": 0.014}, "notes_on_the_results": {"warnings": ["In the slab of La₂O₂S, the elements' potentials have shifted from the bulk's by amounts that differ by 0.33 eV, and their mean places its edges.", "The joined cell has rearranged, moving an atom of O in La₂SiO₅ by 1.6 Å, and another search could end elsewhere."]}, "run_times": ["structure search with the learned potential PET-MAD and D3 (342 atoms): 828 s on 16 vCPUs (Intel Xeon).", "r²SCAN+rVV10 potentials and edges of a bulk crystal in our DFT code, 2 runs (5 to 32 atoms): 5 to 19 s each on 16 vCPUs (AMD EPYC, Intel Xeon).", "HSE06 band edges of a bulk crystal in our DFT code (32 atoms): 12 s on 60 vCPUs (AMD EPYC).", "HSE06 band edges of a bulk crystal in our DFT code (5 atoms): 8 s on 16 vCPUs (AMD EPYC).", "r²SCAN+rVV10 relaxation of a slab in our DFT code (342 atoms): 805 s on 60 vCPUs (AMD EPYC).", "r²SCAN+rVV10 single point of a slab in our DFT code, 3 runs (150 to 342 atoms): 125 to 1,353 s each on 16 vCPUs (AMD EPYC, Intel Xeon).", "r²SCAN+rVV10 relaxation of a slab in our DFT code, 2 runs (150 to 192 atoms): 259 to 276 s each on 16 vCPUs (AMD EPYC).", "r²SCAN+rVV10 relaxation of a slab in our DFT code, with no result as it stopped with an error, 2 runs: 775 to 824 s each on 16 vCPUs (Intel Xeon)."]}